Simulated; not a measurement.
{"material": "F-43m AlAs(110) on Pnma CaSnO₃(001)", "family": "junctions of semiconductors and insulators", "design": {"substrate": "CaSnO3", "film": "AlAs", "fit": 1}, "method": "One abrupt interface between two stoichiometric slabs in vacuum, at 0 K, with the film strained to the substrate. Indices are on the axes of each space group's standard setting. Each crystal was relaxed beforehand in r²SCAN+rVV10 in VASP. The learned potential PET-MAD ranked its faces and endings, and with D3 chose the arrangement, and but for magnetic metals and some other magnets set the film's thinning and inner displacements and each slab's far face, which DFT holds as they are. r²SCAN+rVV10 in our DFT code (PAW, 480 eV, dipole correction) relaxed up to 6 Å on each side of the interface, and the same atoms of each slab alone, for up to three pairs of endings. The values are those of the pair with the highest work of separation less the cost of its two cuts, which is the potential's less what the bare slabs gain in DFT. Band edges are those of the unstrained bulk crystals in HSE06, plus any spin–orbit shift from r²SCAN in VASP, lined up by the atoms' potentials in each slab's middle, and followed to the interface along any field there.", "check_against_measurements": {"summary": "The valence offsets were compared with published measurements on 103 pairs, whatever face was measured, and the conduction offsets on 40, many of them derived from measured gaps. They were 0.91 and 0.93 eV off (root mean square). Half of the valence offsets were within 0.38 eV, but 19 missed by over 1 eV, and the worst by 3.9 eV. Sorted afterwards, those with a face that is said to be made neutral by a partly filled plane, or with a warning of a field, did no better than predicting no change, and those with a gap of over 6 eV were about 1.2 eV off. The work and the dipole are unchecked. About a fifth of the library was added after this comparison: most of its magnets, ordered alloys and semimetals, every crystal of over 24 atoms, and those with Pr, Nd or a noble gas.", "properties": {"valence offset": {"bar": "missed, with a mean error in a change of 0.92 eV, against a bar of 0.35 and 1.76 for predicting no change", "least_change_taken_as_resolved": "0.95 eV"}, "conduction offset": {"bar": "missed, with a mean error in a change of 0.70 eV, against a bar of 0.35 and 1.42 for predicting no change", "least_change_taken_as_resolved": "0.95 eV"}}}, "known_limit": "Our DFT code often warns that a k-mesh, which is shifted off Γ, lacks the crystal's symmetry. For 107 bulk crystals with that warning, the HSE06 gaps were within 0.1 eV of VASP's. Its effect on the slabs is untested.", "warnings": ["Nothing tests how far the two crystals would react in time, or whether this interface could be grown. Other faces, endings or oxygen contents can give very different values."], "substrate": {"formula": "CaSnO3", "space_group": "Pnma", "lattice_lengths_A": [5.683, 7.885, 5.51], "face": "(001)", "cells_in_the_ending": 1, "outer_planes_before_relaxing": "O₂, O at 0.5 Å, Ca₂Sn₂ at 1.1 Å, O at 1.7 Å", "on_the_relaxed_bare_face": "each element's outermost atom lies at a depth of 0.0 Å for O, 0.5 Å for Ca and 0.9 Å for Sn", "hse06_gap_eV": 4.21, "r2scan_rvv10_gap_without_spin_orbit_coupling_eV": 3.25, "spin_orbit_coupling_included": true, "bare_ionisation_energy_eV": 7.58, "bare_electron_affinity_eV": 3.38}, "film": {"formula": "AlAs", "space_group": "F-43m", "lattice_lengths_A": [5.667, 5.667, 5.667], "face": "(110)", "cells_in_the_ending": 1, "outer_planes_before_relaxing": "AlAs, AlAs at 2.0 Å", "on_the_relaxed_bare_face": "each element's outermost atom lies at a depth of 0.0 Å for As and 0.7 Å for Al", "note": "The lattice lengths are the unstrained crystal's, and the bare levels the strained film's.", "hse06_gap_eV": 1.98, "r2scan_rvv10_gap_without_spin_orbit_coupling_eV": 1.76, "spin_orbit_coupling_included": true, "bare_ionisation_energy_eV": 5.73, "bare_electron_affinity_eV": 3.75}, "fit": "2 cells of AlAs(110) on 1 of CaSnO₃(001), with [001] along [100], in 44.8 Å² and 106 atoms; the film is strained by +0.3% and −1.6% in the plane and +0.2% along its normal", "values": {"valence_offset_eV": 2.95, "conduction_offset_eV": 0.73, "work_of_separation_J_per_m2": 2.0, "shortest_distance_across_A": 1.85, "interface_dipole_eV": 1.1, "alignment": "staggered (type II), with the lower conduction edge in CaSnO₃ and the higher valence edge in AlAs"}, "standard_errors": {}, "definitions": {"valence_offset_eV": "The film's valence edge less the substrate's.", "conduction_offset_eV": "The film's conduction edge less the substrate's.", "work_of_separation_J_per_m2": "The energy to part the interface into two relaxed slabs, with the film still strained.", "shortest_distance_across_A": "The shortest distance between an atom of the substrate and one of the film.", "interface_dipole_eV": "How far joining raises the film's levels against the substrate's, from where a common vacuum level puts them."}, "search": ["the learned potential PET-MAD, with D3's dispersion, relaxed 32 placings, and has a work of separation of 2.05 J/m² for this one", "CaSnO₃ ends, before relaxing and in one cell of its face, in O₂, O at 0.5 Å, Ca₂Sn₂ at 1.1 Å, O at 1.7 Å", "AlAs ends, before relaxing and in one cell of its face, in AlAs, AlAs at 2.0 Å"], "other_endings": [], "bonding": "shortest distance across 1.85 Å (Al–O, the film's atom first); contacts within 1.17 times their covalent radii and 0.7 Å of both atoms' shortest: Al–O 6.7 per nm² at 1.85 Å, As–Sn 4.5 per nm² at 2.71 Å, As–Ca 8.9 per nm² at 3.30–3.36 Å", "structure": {"cell_A": [[5.683, 0.0, 0.0], [0.0, 7.885, 0.0], [0.0, 0.0, 50.4]], "symbols": "O O O Ca Sn Sn Ca O O O O O O Ca Sn Sn Ca O O O O O O Ca Sn Sn Ca O O O O O O Ca Sn Sn Ca O O O O O O Ca Sn Sn Ca O O O O O O Ca Sn Sn Ca O O O O O O Ca Sn Sn Ca O O O Al As Al As Al As Al As Al As Al As Al As Al As Al As Al As Al As Al As Al As Al As Al As Al As Al As Al As", "substrate_atoms": 70, "positions_from_the_learned_potential_A": [[1.86, 3.87, 7.24], [1.86, 0.08, 7.24], [5.35, 5.91, 7.45], [2.93, 1.97, 7.99], [0.15, 7.81, 8.18], [0.15, 4.02, 8.18], [2.97, 5.92, 7.72], [5.31, 1.97, 8.25], [4.0, 4.3, 9.17], [4.0, 7.53, 9.16], [1.01, 4.28, 9.98], [1.01, 7.54, 9.98], [2.57, 1.97, 10.26], [5.34, 5.91, 10.86], [2.83, 7.88, 10.85], [2.83, 3.94, 10.85], [0.27, 1.97, 10.95], [3.05, 5.91, 11.42], [4.5, 3.5, 11.98], [4.5, 0.44, 11.98], [1.7, 3.52, 12.55], [1.7, 0.43, 12.55], [0.22, 5.91, 13.06], [3.15, 1.97, 13.55], [0.0, 0.0, 13.63], [0.0, 3.94, 13.63], [2.54, 5.91, 13.71], [5.47, 1.97, 14.2], [3.98, 4.37, 14.72], [3.98, 7.46, 14.72], [1.14, 4.37, 15.3], [1.14, 7.46, 15.3], [2.62, 1.97, 15.82], [5.38, 5.91, 16.31], [2.84, 0.0, 16.39], [2.84, 3.94, 16.39], [0.31, 1.97, 16.46], [3.06, 5.91, 16.96], [4.54, 3.52, 17.47], [4.54, 0.43, 17.47], [1.7, 3.52, 18.06], [1.7, 0.43, 18.06], [0.22, 5.91, 18.57], [3.15, 1.97, 19.06], [0.0, 0.0, 19.14], [0.0, 3.94, 19.14], [2.54, 5.91, 19.22], [5.47, 1.97, 19.71], [3.98, 4.37, 20.23], [3.98, 7.46, 20.23], [1.14, 4.35, 20.84], [1.14, 7.48, 20.84], [2.63, 1.97, 21.33], [5.37, 5.91, 21.75], [2.85, 0.02, 21.91], [2.85, 3.92, 21.91], [0.31, 1.97, 21.9], [3.08, 5.91, 22.47], [4.6, 3.55, 22.92], [4.6, 0.4, 22.92], [1.75, 3.47, 23.64], [1.74, 0.48, 23.64], [0.36, 5.91, 23.99], [2.83, 1.97, 25.04], [5.65, 7.85, 24.57], [5.65, 3.97, 24.57], [2.57, 5.91, 24.69], [5.15, 1.97, 25.28], [4.12, 4.59, 25.73], [4.12, 7.24, 25.73], [0.1, 5.91, 42.47], [1.27, 7.88, 43.16], [2.49, 7.88, 41.03], [3.93, 5.91, 40.91], [5.36, 5.91, 38.91], [1.13, 7.88, 38.95], [2.5, 7.88, 36.92], [3.94, 5.91, 36.92], [5.34, 5.91, 34.92], [1.1, 7.88, 34.92], [2.5, 7.88, 32.91], [3.94, 5.91, 32.91], [5.39, 5.91, 30.92], [1.09, 0.02, 30.91], [2.54, 7.87, 28.94], [3.91, 5.91, 29.01], [4.83, 5.91, 26.79], [1.09, 7.75, 27.04], [0.1, 1.97, 42.47], [1.27, 3.93, 43.16], [2.49, 3.93, 41.03], [3.93, 1.96, 40.91], [5.36, 1.97, 38.91], [1.13, 3.94, 38.95], [2.5, 3.94, 36.92], [3.94, 1.97, 36.92], [5.34, 1.97, 34.92], [1.1, 3.94, 34.92], [2.5, 3.94, 32.91], [3.94, 1.97, 32.91], [5.32, 1.97, 30.88], [1.09, 3.92, 30.91], [2.54, 3.96, 28.93], [3.92, 1.97, 28.86], [5.61, 1.98, 27.07], [1.09, 4.09, 27.03]], "relaxed_positions_A": [[1.86, 3.87, 7.24], [1.86, 0.08, 7.24], [5.35, 5.91, 7.45], [2.93, 1.97, 7.99], [0.15, 7.81, 8.18], [0.15, 4.02, 8.18], [2.97, 5.92, 7.72], [5.31, 1.97, 8.25], [4.0, 4.3, 9.17], [4.0, 7.53, 9.16], [1.01, 4.28, 9.98], [1.01, 7.54, 9.98], [2.57, 1.97, 10.26], [5.34, 5.91, 10.86], [2.83, 7.88, 10.85], [2.83, 3.94, 10.85], [0.27, 1.97, 10.95], [3.05, 5.91, 11.42], [4.5, 3.5, 11.98], [4.5, 0.44, 11.98], [1.7, 3.52, 12.55], [1.7, 0.43, 12.55], [0.22, 5.91, 13.06], [3.15, 1.97, 13.55], [0.0, 0.0, 13.63], [0.0, 3.94, 13.63], [2.54, 5.91, 13.71], [5.47, 1.97, 14.2], [3.98, 4.37, 14.72], [3.98, 7.46, 14.72], [1.14, 4.37, 15.3], [1.14, 7.46, 15.3], [2.62, 1.97, 15.82], [5.38, 5.91, 16.31], [2.84, 0.0, 16.39], [2.84, 3.94, 16.39], [0.31, 1.97, 16.46], [3.06, 5.91, 16.96], [4.54, 3.52, 17.47], [4.54, 0.43, 17.47], [1.7, 3.52, 18.06], [1.7, 0.43, 18.06], [0.22, 5.91, 18.57], [3.15, 1.97, 19.06], [0.0, 0.0, 19.14], [0.0, 3.94, 19.14], [2.54, 5.91, 19.22], [5.47, 1.97, 19.71], [3.98, 4.37, 20.23], [3.98, 7.46, 20.23], [1.16, 4.36, 20.81], [1.16, 7.47, 20.81], [2.62, 1.97, 21.3], [5.36, 5.91, 21.75], [2.85, 0.02, 21.91], [2.85, 3.92, 21.91], [0.32, 1.97, 21.93], [3.07, 5.91, 22.47], [4.62, 3.57, 22.88], [4.62, 0.38, 22.88], [1.73, 3.45, 23.62], [1.73, 0.49, 23.62], [0.36, 5.91, 23.96], [2.8, 1.97, 25.08], [5.64, 7.85, 24.57], [5.64, 3.98, 24.57], [2.55, 5.91, 24.7], [5.12, 1.97, 25.27], [4.09, 4.59, 25.71], [4.09, 7.23, 25.71], [0.09, 5.91, 42.5], [1.26, 7.88, 43.2], [2.48, 7.88, 41.07], [3.92, 5.91, 40.94], [5.35, 5.92, 38.94], [1.12, 7.89, 38.98], [2.5, 7.88, 36.96], [3.93, 5.91, 36.96], [5.34, 5.91, 34.95], [1.09, 7.89, 34.95], [2.5, 7.88, 32.94], [3.93, 5.91, 32.94], [5.38, 5.91, 30.96], [1.08, 0.02, 30.94], [2.53, 7.86, 28.96], [3.92, 5.91, 29.02], [4.82, 5.91, 26.78], [1.07, 7.74, 27.03], [0.09, 1.97, 42.5], [1.26, 3.94, 43.2], [2.48, 3.94, 41.07], [3.92, 1.97, 40.94], [5.35, 1.97, 38.94], [1.12, 3.94, 38.98], [2.5, 3.94, 36.96], [3.93, 1.97, 36.96], [5.34, 1.97, 34.95], [1.09, 3.94, 34.95], [2.5, 3.94, 32.94], [3.93, 1.97, 32.94], [5.3, 1.97, 30.91], [1.08, 3.92, 30.94], [2.53, 3.97, 28.96], [3.91, 1.97, 28.86], [5.58, 1.97, 27.06], [1.07, 4.09, 27.03]], "largest_force_eV_per_A": 0.057}, "run_times": ["structure search with the learned potential PET-MAD and D3 (106 atoms): 218 s on 16 vCPUs (AMD EPYC).", "r²SCAN+rVV10 potentials and edges of a bulk crystal in our DFT code, 2 runs (2 to 20 atoms): 4 to 6 s each on 16 vCPUs (AMD EPYC).", "HSE06 band edges of a bulk crystal in our DFT code (20 atoms): 8 s on 60 vCPUs (AMD EPYC).", "HSE06 band edges of a bulk crystal in our DFT code (2 atoms): 6 s on 16 vCPUs (AMD EPYC).", "r²SCAN+rVV10 relaxation of a slab in our DFT code, 3 runs (36 to 106 atoms): 39 to 334 s each on 16 vCPUs (AMD EPYC, Intel Xeon).", "r²SCAN+rVV10 single point of a slab in our DFT code, 3 runs (36 to 106 atoms): 28 to 185 s each on 16 vCPUs (AMD EPYC, Intel Xeon)."]}